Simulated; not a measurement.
{"series": "Wet etching by HF₂⁻, with 3 further water molecules: M(OH)–OMOH", "what_changes": "the element M", "about": "These values are gathered from the members' own records, and the series may have further members that aren't given here. A pair of members is compared in the methods that have both. The methods disagree on it if two put it in opposite orders, each by more than any stated margin, and it's otherwise too close to tell if one is within that margin. Signs are counted likewise. A percentage is null where the mean size is within the margin. Agreement between methods doesn't show that they're right.", "quantities": [{"quantity": "the free-energy barrier at 25 °C, in kJ/mol, as the largest rise from the separate reactants, their complex or an intermediate", "methods_and_checks": ["Each cluster is a free molecule, whose name gives the bond that breaks after a dash, or as atoms 1 and 2 of its SMILES, and one step's rate isn't a film's etch rate. The functionals' values are def2-TZVPD single points by PySCF 2.15.1, in SMD water unless another continuum is named, on B3LYP-D4's structures, which a learned potential proposed, and with B3LYP-D4's vibrations. Any CCSD(T) is Psi4 1.11's DLPNO, with MP2's correction to the basis limit and ωB97M-V's solvation. The separate reactants are the cluster alone, and the etchant with its waters, each at 1 mol/L but for water, which is pure. Every method's barrier is along the path whose top is the lowest found by ωB97M-V, though it may start from a minimum beside that path, and every method's highest free energy is on that same path, which needn't be the lowest by the other methods. These calculations missed their check against measurements. ωB97M-V's barriers are 13 kJ/mol (17%) off on average for molecules in water, and order 49 of 53 clearly different pairs rightly, but its differences are about as far off as the measured ones are large. Against films' etch rates it's 27 kJ/mol (30%) off for Si, Ge and their compounds, and 44 (54%) too low for metals' oxides. It orders only 24 of 35 clear pairs of films rightly, and wrongly makes nitride faster than silica in dilute HF, and Ge slower than Si in H₂O₂.", {"for": ["Sn(OH)–OSnOH"], "about": "A metal starts with at most four neighbours here, fewer than it has in many solids, and so may react far more easily than its film. Its levels include its uptake of water, which is taken to be fast, so they aren't like for like with a nonmetal's. It can take up only the case's own few waters, which it shares with any second metal, so it may still have too few."}], "members": [{"member": "Ge(OH)–OGeOH", "note": "Associative.", "ωB97M-V": 55.5, "PBE0-D3(BJ)": 54.4, "r²SCAN-D4": 59.5, "LC-ωPBE-D3(BJ)": 55.2, "ωB97M-V in C-PCM": 60.2}, {"member": "Sn(OH)–OSnOH", "note": "Binding first. Its record lists a doubt.", "ωB97M-V": 29.5, "PBE0-D3(BJ)": 22.6, "r²SCAN-D4": 26.5, "LC-ωPBE-D3(BJ)": 21.8, "ωB97M-V in C-PCM": 36.8}], "agreement": {"margin": 4.0, "all methods": {"on_each_member's_sign": {"agree": 2, "disagree": 0}, "on_each_pair's_order": {"agree": 1, "disagree": 0}}, "PBE0-D3(BJ) against ωB97M-V": {"on_each_member's_sign": {"agree": 2, "disagree": 0}, "on_each_pair's_order": {"agree": 1, "disagree": 0}, "mean_difference": -4.0, "mean_absolute_difference_as_percent_of_the_mean_size": 9.4, "mean_absolute_difference_in_changes_between_members_as_percent_of_their_mean_size": 22.3}, "r²SCAN-D4 against ωB97M-V": {"on_each_member's_sign": {"agree": 2, "disagree": 0}, "on_each_pair's_order": {"agree": 1, "disagree": 0}, "mean_difference": 0.5, "mean_absolute_difference_as_percent_of_the_mean_size": 8.2, "mean_absolute_difference_in_changes_between_members_as_percent_of_their_mean_size": 26.9}, "LC-ωPBE-D3(BJ) against ωB97M-V": {"on_each_member's_sign": {"agree": 2, "disagree": 0}, "on_each_pair's_order": {"agree": 1, "disagree": 0}, "mean_difference": -4.0, "mean_absolute_difference_as_percent_of_the_mean_size": 9.4, "mean_absolute_difference_in_changes_between_members_as_percent_of_their_mean_size": 28.5}, "ωB97M-V in C-PCM against ωB97M-V": {"on_each_member's_sign": {"agree": 2, "disagree": 0}, "on_each_pair's_order": {"agree": 1, "disagree": 0}, "mean_difference": 6.0, "mean_absolute_difference_as_percent_of_the_mean_size": 14.1, "mean_absolute_difference_in_changes_between_members_as_percent_of_their_mean_size": 10.0}}}, {"quantity": "the path's highest free energy above the separate reactants at 25 °C, in kJ/mol", "methods_and_checks": ["Each cluster is a free molecule, whose name gives the bond that breaks after a dash, or as atoms 1 and 2 of its SMILES, and one step's rate isn't a film's etch rate. The functionals' values are def2-TZVPD single points by PySCF 2.15.1, in SMD water unless another continuum is named, on B3LYP-D4's structures, which a learned potential proposed, and with B3LYP-D4's vibrations. Any CCSD(T) is Psi4 1.11's DLPNO, with MP2's correction to the basis limit and ωB97M-V's solvation. The separate reactants are the cluster alone, and the etchant with its waters, each at 1 mol/L but for water, which is pure. Every method's barrier is along the path whose top is the lowest found by ωB97M-V, though it may start from a minimum beside that path, and every method's highest free energy is on that same path, which needn't be the lowest by the other methods. These calculations missed their check against measurements. ωB97M-V's barriers are 13 kJ/mol (17%) off on average for molecules in water, and order 49 of 53 clearly different pairs rightly, but its differences are about as far off as the measured ones are large. Against films' etch rates it's 27 kJ/mol (30%) off for Si, Ge and their compounds, and 44 (54%) too low for metals' oxides. It orders only 24 of 35 clear pairs of films rightly, and wrongly makes nitride faster than silica in dilute HF, and Ge slower than Si in H₂O₂.", {"for": ["Sn(OH)–OSnOH"], "about": "A metal starts with at most four neighbours here, fewer than it has in many solids, and so may react far more easily than its film. Its levels include its uptake of water, which is taken to be fast, so they aren't like for like with a nonmetal's. It can take up only the case's own few waters, which it shares with any second metal, so it may still have too few."}], "members": [{"member": "Ge(OH)–OGeOH", "ωB97M-V": 41.0, "PBE0-D3(BJ)": 38.5, "r²SCAN-D4": 31.6, "LC-ωPBE-D3(BJ)": 43.5, "ωB97M-V in C-PCM": 41.3}, {"member": "Sn(OH)–OSnOH", "ωB97M-V": -53.4, "PBE0-D3(BJ)": -50.6, "r²SCAN-D4": -72.6, "LC-ωPBE-D3(BJ)": -54.0, "ωB97M-V in C-PCM": -78.1}], "agreement": {"margin": 4.0, "all methods": {"on_each_member's_sign": {"agree": 2, "disagree": 0}, "on_each_pair's_order": {"agree": 1, "disagree": 0}}, "PBE0-D3(BJ) against ωB97M-V": {"on_each_member's_sign": {"agree": 2, "disagree": 0}, "on_each_pair's_order": {"agree": 1, "disagree": 0}, "mean_difference": 0.15, "mean_absolute_difference_as_percent_of_the_mean_size": 5.6, "mean_absolute_difference_in_changes_between_members_as_percent_of_their_mean_size": 5.6}, "r²SCAN-D4 against ωB97M-V": {"on_each_member's_sign": {"agree": 2, "disagree": 0}, "on_each_pair's_order": {"agree": 1, "disagree": 0}, "mean_difference": -14.3, "mean_absolute_difference_as_percent_of_the_mean_size": 30.3, "mean_absolute_difference_in_changes_between_members_as_percent_of_their_mean_size": 10.4}, "LC-ωPBE-D3(BJ) against ωB97M-V": {"on_each_member's_sign": {"agree": 2, "disagree": 0}, "on_each_pair's_order": {"agree": 1, "disagree": 0}, "mean_difference": 0.95, "mean_absolute_difference_as_percent_of_the_mean_size": 3.3, "mean_absolute_difference_in_changes_between_members_as_percent_of_their_mean_size": 3.3}, "ωB97M-V in C-PCM against ωB97M-V": {"on_each_member's_sign": {"agree": 2, "disagree": 0}, "on_each_pair's_order": {"agree": 1, "disagree": 0}, "mean_difference": -12.2, "mean_absolute_difference_as_percent_of_the_mean_size": 26.5, "mean_absolute_difference_in_changes_between_members_as_percent_of_their_mean_size": 26.5}}}]}